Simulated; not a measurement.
{"formula": "Ra2NbF8", "space_group": "Cm", "property": "magnetic ordering temperature, exchange couplings and magnons", "method": {"name": "r²SCAN fit to collinear orders' energies, with a classical Monte Carlo", "program": "The DFT code and UppASD 6.0.2", "known_error": "On insulators in our tests, it came within a quarter of the measured ordering temperature for 8 of 17, and was mostly too high."}, "notes": ["The couplings are from the energies of collinear orders, with the relaxed crystal held. 10 runs were made, in cells of up to 22 atoms. The k-meshes have 60 to 72 points.", "The Curie–Weiss temperature is much rougher than an ordering temperature, and can have the wrong sign where couplings compete.", "A coupling's neighbours are the number of such pairs that an atom of its first site has, on average.", "With the same couplings, quantum spins S would have mean-field and Curie–Weiss temperatures (S + 1)/S times as large as these classical ones.", "The values leave out spin–orbit coupling.", "The remaining notes are on the crystal's structure and ground state.", "Nearly all the compounds of Ra from which the hull is built are copies of like elements' compounds, so a missing competing phase is likelier than usual.", "r²SCAN can choose the wrong magnetic order, or give one to a crystal that really has none."], "caution": "Some of these results are doubtful; see the notes after them.", "structure": {"cell": {"a": 6.443, "b": 16.101, "c": 4.264, "beta": 124.68}, "sites": [["Ra", "4b", 0, 0.163, 0], ["Nb", "2a", 0.4902, 0, 0.0455], ["F", "2a", 0.1806, 0, 1.0545], ["F", "2a", 0.6034, 0, 0.6639], ["F", "4b", -0.0005, 0.2677, 0.4942], ["F", "4b", 0.2685, 0.4178, 0.3134], ["F", "4b", 0.2954, 0.1002, 0.7405]], "relaxed_in": "r²SCAN", "starting_structure": "a guess, made by putting other elements into another crystal's structure, with its cell estimated from like compounds, by learned potentials and a fit to DFT's volumes"}, "values": {"neel_temperature_K": null, "mean_field_temperature_K": 34, "curie_weiss_temperature_K": -34, "model_keeps_the_order": true, "magnon_bandwidth_meV": 18, "fastest_magnon_speed_km_per_s": 11, "mean_spins_with_what_they_induce_μB": {"Nb": 1.0}, "chief_couplings": [{"pair": "Nb–Nb", "distance_Å": 4.26, "neighbours": 2, "spins": "opposed", "J_meV": -4.43}, {"pair": "Nb–Nb", "distance_Å": 5.33, "neighbours": 2, "spins": "parallel", "J_meV": 0.01}, {"pair": "Nb–Nb", "distance_Å": 6.44, "neighbours": 2, "spins": "opposed", "J_meV": -0.01}, {"pair": "Nb–Nb", "distance_Å": 8.67, "neighbours": 4, "spins": "half opposed", "J_meV": 0.0}]}, "ground_state": {"method": "r²SCAN", "program": "dft", "energy_above_hull_meV_per_atom": 15, "magnetic_order": "antiferromagnetic"}, "notes_on_the_results": {"notes": ["They are fitted to E = −Σ J e·e over pairs of unit vectors, so a positive J favours parallel spins. There are 4 couplings, out to 8.7 Å, which take in those of longer bonds. The fit has no separate term for 2 bonds within that reach, the shortest at 7.19 Å, so their couplings are either missing or taken in by others. The fit misses the energies by 0.00 meV per spin, where those energies span 8.9 meV per spin.", "All of one atom's couplings add up to: Nb +8.89 meV. In such a sum each counts as positive where it favours this order. In the model, parallel spins lie 8.9 meV per spin above this order, with the structure held.", "In the model this order is stable against every small turn, so no spiral, canting or other order lies lower.", "In a classical Monte Carlo (UppASD) it orders at 2.5 K, against 34 K in mean field. Its couplings of over a twentieth of the strongest join the spins only into chains. The Monte Carlo's figure then rests on what little holds the order together, and on the shape of the sample that was simulated, so it isn't given as a value. Whether and where the real crystal orders would also depend on quantum fluctuations and on the anisotropy, which is left out.", "The magnons are from linear spin-wave theory without anisotropy. The long waves' speed in the slowest direction couldn't be settled.", "The remaining notes are on the crystal's structure and ground state.", "Without a U, the gap in r²SCAN of a compound with moments on an open d shell can be several times too narrow."]}, "run_times": {"this_property": ["r²SCAN single point, 10 runs (22 atoms, spin-polarised): from 35 s to 2.2 min (both of those: 60 k-points) on 16 vCPUs (Intel Xeon), summing to 15 min.", "UppASD, classical Heisenberg Monte Carlo temperature scan with the model's ground state and spin waves (2 spins and 10 couplings per cell, supercells of some thousands of spins): 21 s on 16 vCPUs (AMD EPYC).", "Together these used 4.1 vCPU-hours."]}}